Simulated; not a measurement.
{"reaction": "AlH(CH3)2 + Si2H6 → Al(SiH3)(CH3)2 + SiH4", "what": "Silylation in the gas: H on Al changes places with SiH3 on the Si of Si2H6.", "about": "One reaction of two uncharged molecules in the gas. The first is a precursor for atomic layer or chemical vapour deposition, a fragment of one or the product of its earlier exchanges, and the other a co-reactant, etchant, by-product or radical that it may meet. Such reactions run where doses overlap, and are only analogues of those on a surface. The reaction was listed by rule, so the same pair may react faster in another way, and its molecules may never have been made. Each is taken as a monomer, though some, such as BH3 and many of Al's, dimerise. Formulas show which atoms are joined, and no multiple bonds.", "method": {"program": "PySCF 2.15.1, in Gaussian basis sets with density fitting. Elements beyond Kr have scalar-relativistic core potentials, and lighter ones no relativity.", "search": "The learned potential OrbMol-v2 searched each molecule's shapes, conformers and spins. It sought the path from random guesses with the bonds half made, and by drawing the free molecules together, and followed each saddle down on both sides. Isomers of one complex are taken to interconvert freely.", "structures": "The lowest few forms of each molecule and the lowest path's saddles were relaxed in ωB97X-D3(BJ), in def2-TZVP with def2-SVP on C and H. So were that path's intermediates, and the reactants' complex and the deepest one where the potential binds them by over 34 kJ/mol, in one whole spin. That functional also gave the harmonic vibrations (by finite differences), the dipoles, the Mayer bond orders and the Hirshfeld charges, whose free atoms are spherical, spin-restricted Hartree–Fock ones.", "energies": "Single points on those structures in def2-TZVPD, with no counterpoise correction. ωB97M-V is the main method, and each molecule has the spin that is lowest in it. Open shells are unrestricted, and so is a singlet saddle, pair's complex or molecule with a partly filled d shell, where ωB97X-D3(BJ) finds that lower. Those states were tested for stability only in that functional, from which the others start. The d⁰ molecules of Cr, Ru and Os were tested too, unless a doubt says otherwise, but are taken as open shells only where all four functionals prefer that by 8 kJ/mol or more, since exact exchange favours it. Other singlet molecules are restricted and untested. r²SCAN has no exact exchange, and usually puts barriers too low. Spin–orbit coupling is left out, but for the levels of free O, OH and halogen atoms, which are from separate first-order PBE0 runs in our DFT code.", "CCSD(T)": "On restricted Hartree–Fock orbitals with a frozen core, in def2-TZVPP, plus MP2's change on going to def2-QZVPP. It isn't extrapolated to a complete basis. Transition metals' outer s and p shells, and the d shells of Ga to Br and In to I, are correlated in these valence bases with no counterpoise correction, which overbinds their saddles and complexes (by up to 26 kJ/mol, or 39%, in a few tests in MP2).", "thermal_terms": "Ideal gases at 1 bar, of rigid rotors with unscaled harmonic vibrations, each in one conformer. The entropy of modes under about 100 cm⁻¹ is damped by Grimme's formula. All the methods share these terms.", "rates": "Transition-state theory from the free reactants over each saddle, with Eckart's tunnelling. That is in series with their meeting, as hard spheres 5 Å across, and with the products' parting, by detailed balance with such a meeting (or for a single product, with its falling apart at kT/h). They're forward rates, in the limit of high pressure, with any complex in a steady state. An error of 10 kJ/mol changes one eightfold at 300 °C. The shared entropies' error can be tenfold too, and isn't in the spread."}, "known_errors": ["Against measurements on small molecules, ωB97M-V missed three of our five marks. Its reaction enthalpies are off by 7 kJ/mol on average (8%) in 27 cases with no transition metal, which passed, and by 20 (24%) in 14 with one, which missed. Its 16 rates of abstraction are off threefold on average, which passed. Its 12 other rates are off twentyfold, and their changes between like cases by 106%, which missed. The worst are its only two of transition metals: Ti(NMe2)4 with NH3 is ten million times too slow, for no known reason, and Fe(CO)4 with H2, which changes spin, 20,000 times too fast. Its 20 activation energies are off by 7 kJ/mol (42%), which missed. In that order CCSD(T), which lacks that Ti case, is off by 6%, 16%, elevenfold, eightfold and 21%. Four more cases have no calculated rate. Nearly all the rates are of silanes and germanes, and none is of Mo, W, Ru, Rh or Ir, nor of an exchange between centres, a silylation, an addition to an oxo or a transfer of O.", "In 47 random cases with a rate, most of them small, a separate search from other random starts gave one over ten times higher in 1 (2%), by 300,000 times, and over ten times lower in 2.", "DFT refines only the potential's lowest saddle for a stage, unless that fails. "], "molecules": {"AlH(CH3)2": {"spin": "singlet", "reacting_bonds": ["Al–H 1.59 Å, order 0.94"], "charges_e": ["Al +0.55"], "dipole_D": 0.75, "symmetry_number": 2}, "Si2H6": {"spin": "singlet", "reacting_bonds": ["Si–Si 2.33 Å, order 0.95"], "charges_e": ["Si +0.20"], "dipole_D": 0.0, "symmetry_number": 6}, "Al(SiH3)(CH3)2": {"spin": "singlet", "reacting_bonds": ["Al–Si 2.45 Å, order 0.90"], "charges_e": ["Al +0.51"], "dipole_D": 1.45, "symmetry_number": 2}, "SiH4": {"spin": "singlet", "reacting_bonds": ["Si–H 1.48 Å, order 0.96"], "charges_e": ["Si +0.29"], "dipole_D": 0.0, "symmetry_number": 12}}, "reaction_enthalpy_at_298_K_kJ_mol": {"ωB97M-V": -1.2, "PW6B95-D3(BJ)": -3.3, "PBE0-D3(BJ)": -3.5, "r²SCAN-D4": -2.5, "CCSD(T)": -4.2, "range": "3.0 kJ/mol, of values near zero", "signs": "too near zero to tell"}, "of_which_zero_point_kJ_mol": 0.4, "reaction_entropy_at_298_K_J_mol_K": -0.7, "ωB97M-V_reaction_free_energy_at_1_bar_kJ_mol": {"100 °C": -0.5, "200 °C": 0.3, "300 °C": 1.2, "400 °C": 2.2}, "paths": [{"whole_spin": "singlet", "tries": 128, "path": "The lowest found. A lower one may exist.", "stages": [{"saddle_between": "the reactants' complex and the products' complex, by descents on the potential, whose saddle is like this one", "imaginary_mode_cm-1": "282i", "enthalpy_over_the_free_reactants_at_298_K_kJ_mol": {"ωB97M-V": 65.9, "PW6B95-D3(BJ)": 49.8, "PBE0-D3(BJ)": 43.5, "r²SCAN-D4": 45.0, "CCSD(T)": 70.7, "range": "27.2 kJ/mol, 49% of their mean size", "signs": "agree"}, "of_which_zero_point_kJ_mol": 12.5, "entropy_at_298_K_J_mol_K": -170.0, "parting": ["Al–H 1.69 Å, order 0.44", "Si–Si 2.65 Å, order 0.55"], "forming": ["Al–Si 2.53 Å, order 0.48", "Si–H 1.68 Å, order 0.45"], "other_bonds_between_the_two": ["Al–Si 2.62 Å, order 0.36"], "charge_on_the_first_reactants_atoms_e": -0.01, "structure_Å": "Al 0.00 0.00 0.00; C 1.87 0.54 -0.06; H 2.56 -0.31 0.12; H 2.09 1.30 0.71; H 2.14 0.98 -1.04; C -1.62 1.04 -0.34; H -1.72 1.85 0.40; H -1.60 1.50 -1.34; H -2.53 0.41 -0.27; H -0.12 -1.42 -0.90; Si -0.52 -2.55 0.28; H 0.26 -3.49 -0.56; H -1.96 -2.52 -0.06; H -0.43 -3.24 1.61; Si -0.25 -0.91 2.34; H -1.53 -1.40 2.89; H -0.13 0.54 2.71; H 0.90 -1.61 2.97"}]}], "rates": {"°C": [100, 200, 300, 400], "log10_rate_constant_cm3_per_molecule_and_s": {"ωB97M-V": [-24.5, -22.4, -20.9, -19.9], "PW6B95-D3(BJ)": [-22.2, -20.6, -19.5, -18.7], "PBE0-D3(BJ)": [-21.4, -19.9, -18.9, -18.2], "r²SCAN-D4": [-21.6, -20.0, -19.0, -18.3], "CCSD(T)": [-25.2, -22.9, -21.4, -20.3], "range": [3.8, 3.0, 2.5, 2.1]}, "ωB97M-V_log10_chance_per_collision": [-15.1, -13.0, -11.6, -10.7], "ωB97M-V_limited_at_300_°C_by": "a saddle", "ωB97M-V_tunnelling_factor_at_the_highest_saddle": [1.1, 1.0, 1.0, 1.0]}, "run_times": ["search over shapes, conformers and spins, with the learned potential OrbMol-v2, 4 runs (5 to 13 atoms): 13 to 30 s each on 4 vCPUs (AMD EPYC, Intel Xeon).", "ωB97X-D3(BJ) relaxations and vibrations, and single points in four functionals, in PySCF, 4 runs (5 to 13 atoms): 24 to 394 s each on 4 vCPUs (AMD EPYC).", "search for a reaction's path, with the learned potential OrbMol-v2, 2 runs (18 atoms): 281 to 371 s each on 16 vCPUs (AMD EPYC, Intel Xeon).", "ωB97X-D3(BJ) saddle search and vibrations, and single points in four functionals, in PySCF (18 atoms): 386 s on 8 vCPUs (AMD EPYC).", "CCSD(T) in a triple-zeta basis, and MP2 in that and a quadruple-zeta one, in PySCF (18 atoms): 1,070 s on 16 vCPUs (AMD EPYC).", "CCSD(T) in a triple-zeta basis, and MP2 in that and a quadruple-zeta one, in PySCF, 3 runs (5 to 10 atoms): 38 to 158 s each on 4 vCPUs (AMD EPYC).", "CCSD(T) in a triple-zeta basis, and MP2 in that and a quadruple-zeta one, in PySCF (13 atoms): 442 s on 8 vCPUs (AMD EPYC)."]}